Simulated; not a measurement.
{"property": "nucleation of a metal on a surface: a small cluster, flat against heaped", "metal": "Ti", "atoms": 4, "substrate": "monolayer MoTe₂", "series": ["Ti clusters on monolayer MoTe₂, by the number of atoms", "Clusters of 4 atoms on monolayer MoTe₂, by the metal", "Clusters of 4 Ti atoms, by the substrate"], "slab": "It's one free-standing layer. Its cell has 48 atoms.", "method": "Plane-wave PAW DFT, with a dipole correction, a 2×2 k-mesh and 0.03 eV of Gaussian smearing, from which the energies are extrapolated to none. r²SCAN+rVV10 (cutoff 450 eV) chose the structures. PBEsol (420 eV) and rev-vdW-DF2 (420 eV) relaxed those again wherever they give a value, with no wider search. Each of these has its own lattice constant. HSE06+D3(BJ) (420 eV) gives single points on r²SCAN+rVV10's structures. In the DFT code each final energy had a search for lower electronic states with collinear spins, which doesn't try every magnetic order. There is no spin–orbit, zero-point or thermal term, and no vibrations were calculated. The free atom is in each method's lowest state, which needn't be the real atom's.", "search": "The learned potentials PET-MAD-S v1.6.0 and PET-OMat-S v1.0.0 (with D3) and a third one relaxed 450 random, grown and altered starts, and any that split or came within 4.3 Å of its periodic image was dropped. r²SCAN+rVV10 at 450 eV on a 1×1 k-mesh shifted off Γ began to relax 19 of their low structures, and went on with 9, of which 5 had the full settings. A potential also chose some of the relaxations' steps, but every structure here ends on DFT's own forces (at most 0.06 eV/Å, or 0.08 in the other relaxed methods).", "definitions": "A cluster is heaped if an atom sits on top of others, or stands over 1.2 Å above one and clearly further from the slab, so an upright one counts. Any other is called flat, and can be tilted, puckered or even three-dimensional. Either may be a saddle. One under which a bond of the slab has parted counts apart, as reacted. Reactions, alloying and defects weren't searched for. But for their difference, the energies are of the lower of flat and heaped, and a positive binding is a gain.", "known_errors": "This method missed our own marks against measurements. In r²SCAN+rVV10, dimers' binding on metals had a median error of 47% (0.09 eV; always guessing the measured median gives 34%), too strong in 6 of 14, with the right sign in 10 of 11 changes over 0.1 eV. Lone atoms' binding, nearly all on metals, had a median error of 26% (0.53 eV; always guessing the measured median gives 15%), too strong in 21 of 26, with the right sign in 48 of 62 changes over 0.1 eV. Whether the flat cluster of six is the lower gave the observed wetting in 50 of 59 pairs, and wrongly said 'wets' in 9 and 'does not wet' in 0, while guessing that metals alone are wetted gets 50. No nitride, silica or passivated face was among these. A search of twice the effort from another seed, on 25 random pairs of this sort, ended over 0.1 eV lower for 8 of 129 structures and as much higher for 1 (by at most 1.2 eV, or 11% of that one's binding against free atoms). It found 6 forms that the first hadn't, and missed 3. With a denser mesh (and a metal one layer thicker) or a wider sheet, the binding per atom of 12 clusters of four against free atoms moved by at most 0.09 eV (2%). Heaped less flat moved by at most 0.11 eV (10% of its mean size), but for one case whose new search missed the lowest heap, by 2.0 eV.", "doubts": ["Some of these results are doubtful; see the notes after them."], "energies_eV": {"heaped less flat, for the whole cluster (positive if flat is lower)": {"r²SCAN+rVV10": -0.47, "PBEsol": -0.09, "rev-vdW-DF2": -0.32, "HSE06+D3(BJ)": 0.41}, "binding per atom, against lone adatoms": {"r²SCAN+rVV10": 0.98, "HSE06+D3(BJ)": 0.8}, "binding of the last atom, against a lone adatom": {"r²SCAN+rVV10": 1.45}, "energy per atom over the bulk metal": {"r²SCAN+rVV10": 2.08, "PBEsol": 2.17, "rev-vdW-DF2": 2.12}, "binding per atom, against free atoms": {"r²SCAN+rVV10": 2.8, "PBEsol": 3.65, "rev-vdW-DF2": 3.27, "HSE06+D3(BJ)": 2.78}, "binding against two clusters, of 2 and 2 atoms": {"r²SCAN+rVV10": 2.36, "PBEsol": 2.85, "rev-vdW-DF2": 2.92, "HSE06+D3(BJ)": 1.5}}, "agreement_on_the_sign": {"heaped less flat, for the whole cluster (positive if flat is lower)": "the methods disagree", "binding per atom, against lone adatoms": "all 4 methods agree"}, "reacted_over_the_lowest_intact_in_r²SCAN+rVV10_eV": -3.25, "structures_in_r²SCAN+rVV10": {"surface_cell_ang": [[14.16, 0.0], [7.08, 12.26]], "flat": {"shape": "planar", "raised_atoms": 0, "distances_between_neighbours_ang": [2.69, 2.85, 2.85, 2.95, 2.96], "each_atom's_nearest_in_the_slab_ang": ["Te 2.63, Te 2.65", "Te 2.68, Te 2.80, Te 3.01", "Te 2.68, Te 2.73, Te 2.89", "Te 2.71, Te 2.85, Te 2.86"], "heights_over_the_clean_slab's_highest_atom_but_H_ang": [1.77, 1.77, 1.65, 1.74], "largest_move_of_a_slab_atom_but_H_ang": 0.41, "bader_charge_e": 2.52, "atoms'_Hirshfeld_moments_muB": [1.7, 1.7, -0.8, 2.2], "moment_of_the_cell_muB": 4.0, "highest_filled_and_lowest_empty_level_on_the_mesh_from_the_vacuum_eV": [-3.71, -3.46], "binding_within_the_cluster_lifted_off_and_frozen_eV": 5.23, "binding_of_that_frozen_cluster_to_the_slab_eV": 5.51, "distance_to_its_periodic_image_ang": 10.0, "atoms_from_its_middle_ang": ["Ti -2.20 1.27 0.04", "Ti 0.64 1.18 0.04", "Ti -0.70 -1.15 -0.08", "Ti 2.25 -1.30 0.01"], "nearest_slab_atoms_ang": ["Te -2.81 -0.60 -1.71", "Te -0.87 2.75 -1.71", "Te 0.86 -0.38 -2.13", "Te 2.61 -3.61 -1.63", "Te 4.36 -0.45 -1.73", "Te -0.90 -3.58 -1.63", "Te 2.67 2.64 -1.63", "Te -4.42 2.56 -1.66"]}, "heaped": {"shape": "three-dimensional", "raised_atoms": 1, "distances_between_neighbours_ang": [2.5, 2.51, 2.51, 2.97, 2.97, 2.97], "each_atom's_nearest_in_the_slab_ang": ["Te 4.21", "Te 2.66, Te 2.66, Te 2.95", "Te 2.66, Te 2.66, Te 2.95", "Te 2.66, Te 2.66, Te 2.95"], "heights_over_the_clean_slab's_highest_atom_but_H_ang": [3.6, 1.77, 1.77, 1.77], "largest_move_of_a_slab_atom_but_H_ang": 0.12, "bader_charge_e": 1.99, "atoms'_Hirshfeld_moments_muB": [1.6, 1.2, 1.2, 1.2], "moment_of_the_cell_muB": 8.0, "highest_filled_and_lowest_empty_level_on_the_mesh_from_the_vacuum_eV": [-3.78, -3.55], "binding_within_the_cluster_lifted_off_and_frozen_eV": 6.35, "binding_of_that_frozen_cluster_to_the_slab_eV": 4.85, "distance_to_its_periodic_image_ang": 11.2, "atoms_from_its_middle_ang": ["Ti 0.00 0.00 1.37", "Ti 1.48 0.86 -0.46", "Ti -1.48 0.86 -0.46", "Ti 0.00 -1.71 -0.46"], "nearest_slab_atoms_ang": ["Te 1.88 -1.08 -2.24", "Te 0.00 2.16 -2.24", "Te -1.87 -1.08 -2.24", "Te -3.56 2.06 -2.16", "Te 3.56 2.06 -2.16", "Te 0.00 -4.12 -2.17"]}, "reacted": {"shape": "three-dimensional", "distances_between_neighbours_ang": [2.49, 2.56, 2.71, 2.79, 3.17], "each_atom's_nearest_in_the_slab_ang": ["Te 2.69, Te 2.77, Te 2.77", "Te 2.71, Te 2.73, Te 2.78", "Mo 2.59, Te 2.91, Te 2.96, Mo 2.97", "Te 2.75, Te 2.77, Te 2.78"], "heights_over_the_clean_slab's_highest_atom_but_H_ang": [1.48, 1.46, 0.11, 2.01], "slab_bonds_parted": {"Mo–Te": 3}, "largest_move_of_a_slab_atom_but_H_ang": 3.25, "bader_charge_e": 3.33, "atoms'_Hirshfeld_moments_muB": [-0.6, 1.6, 0.2, 1.8], "moment_of_the_cell_muB": 4.0, "highest_filled_and_lowest_empty_level_on_the_mesh_from_the_vacuum_eV": [-3.72, -3.44], "distance_to_its_periodic_image_ang": 10.4, "atoms_from_its_middle_ang": ["Ti -0.80 -1.04 0.21", "Ti 1.99 -0.98 0.20", "Ti 0.61 0.60 -1.15", "Ti -1.80 1.42 0.74"], "nearest_slab_atoms_ang": ["Mo 0.73 2.01 -3.32", "Te -1.14 -3.17 -1.38", "Te 2.36 -3.19 -1.33", "Te 0.60 0.64 1.91", "Te -1.11 2.92 -1.46", "Te -2.90 -0.07 -1.32", "Te 4.13 -0.03 -1.29", "Te 2.38 2.96 -1.33", "Mo -1.02 -0.99 -3.06", "Mo 2.28 -1.04 -3.03"]}}, "states_in_HSE06+D3(BJ)": {"flat": {"moment_of_the_cell_muB": 0.0, "highest_filled_and_lowest_empty_level_on_the_mesh_from_the_vacuum_eV": [-3.94, -3.28]}, "heaped": {"moment_of_the_cell_muB": 4.0, "highest_filled_and_lowest_empty_level_on_the_mesh_from_the_vacuum_eV": [-3.72, -3.23]}, "clean slab": {"band_edges_from_the_vacuum_on_a_3x3_mesh_through_Gamma_eV": [-5.21, -3.7]}, "D3's_part_of_heaped_less_flat_which_can_jump_with_coordination_eV": 0.32}, "lone_adatom": {"binding_against_the_free_atom_eV": {"r²SCAN+rVV10": 1.82, "HSE06+D3(BJ)": 1.98}, "in_r²SCAN+rVV10": {"each_atom's_nearest_in_the_slab_ang": ["Te 2.70, Te 2.70, Te 2.75"], "heights_over_the_clean_slab's_highest_atom_but_H_ang": [1.69], "largest_move_of_a_slab_atom_but_H_ang": 0.13, "bader_charge_e": 0.88, "atoms'_Hirshfeld_moments_muB": [2.4], "moment_of_the_cell_muB": 4.0, "highest_filled_and_lowest_empty_level_on_the_mesh_from_the_vacuum_eV": [-3.72, -3.44]}}, "free_atom's_unpaired_electrons": {"r²SCAN+rVV10": 4.0, "PBEsol": 4.0, "rev-vdW-DF2": 3.5, "HSE06+D3(BJ)": 2.0}, "bulk_metal_cohesive_energy_eV": {"r²SCAN+rVV10": 4.87, "PBEsol": 5.82, "rev-vdW-DF2": 5.38}, "clean_slab_in_r²SCAN+rVV10": {"band_edges_from_the_vacuum_on_a_3x3_mesh_through_Gamma_eV": [-5.07, -3.9]}, "other_runs": "Those of the lone adatom, the clean slab and the other references are in this pair's record of two atoms, and each smaller cluster's in its own.", "notes_on_the_results": {"doubts": ["With 4 Ti a reacted structure lies lower in r²SCAN+rVV10, so the intact ones that the energies use are only metastable.", "The program questioned the state or energy of the flat cluster in r²SCAN+rVV10 (unconfirmed_state) and the flat cluster in HSE06+D3(BJ) (unconfirmed_state)."]}, "run_times": ["relaxations with a learned potential, and not DFT, 5 runs (52 atoms): 1 to 22 s each on one shared H100.", "search for a cluster's structures on the learned potential PET-MAD-S v1.6.0 (52 atoms): 166 s on 8 vCPUs (Intel Xeon).", "search for a cluster's structures on the learned potential PET-OMat-S v1.0.0 (52 atoms): 174 s on 8 vCPUs (AMD EPYC).", "r²SCAN+rVV10 points of a first look at a cluster, in the DFT code, 9 runs (52 atoms): 268 to 602 s each on 8 vCPUs (AMD EPYC, AMD EPYC 9755, Intel Xeon).", "r²SCAN+rVV10 points of a first look at a cluster (first steps chosen on PET-OMat-S v1.0.0, corrected to them), in the DFT code, 4 runs (52 atoms): 351 to 668 s each on 8 vCPUs (AMD EPYC, Intel Xeon).", "r²SCAN+rVV10 points of a first look at a cluster (first steps chosen on PET-MAD-S v1.6.0, corrected to them), in the DFT code, 6 runs (52 atoms): 182 to 875 s each on 8 vCPUs (AMD EPYC, AMD EPYC 9755).", "r²SCAN+rVV10 points that relax a cluster (first steps chosen on PET-MAD-S v1.6.0, corrected to them), in the DFT code, 4 runs (52 atoms): 99 to 2,287 s each on 8 vCPUs (AMD EPYC 9755, Intel Xeon).", "r²SCAN+rVV10 points that relax a cluster, in the DFT code, 3 runs (52 atoms): 572 to 1,275 s each on 8 vCPUs (AMD EPYC 9755, Intel Xeon).", "r²SCAN+rVV10 points that relax a cluster (first steps chosen on PET-OMat-S v1.0.0, corrected to them), in the DFT code, 2 runs (52 atoms): 371 to 493 s each on 8 vCPUs (AMD EPYC 9755).", "r²SCAN+rVV10 points that relax a cluster, with the search for lower states (first steps chosen on PET-OMat-S v1.0.0, corrected to them), in the DFT code (52 atoms): 2,926 s on 16 vCPUs (AMD EPYC).", "r²SCAN+rVV10 points that relax a cluster, with the search for lower states, in the DFT code, 2 runs (52 atoms): 2,059 to 5,327 s each on 16 vCPUs (AMD EPYC, Intel Xeon).", "r²SCAN+rVV10 points that relax a cluster, with the search for lower states (first steps chosen on PET-MAD-S v1.6.0, corrected to them), in the DFT code, 2 runs (52 atoms): 712 to 1,252 s each on 16 vCPUs (AMD EPYC).", "PBEsol points that relax a cluster, with the search for lower states (first steps chosen on PET-OMat-S v1.0.0, corrected to them), in the DFT code (52 atoms): 1,069 s on 16 vCPUs (Intel Xeon).", "rev-vdW-DF2 points that relax a cluster, with the search for lower states (first steps chosen on PET-OMat-S v1.0.0, corrected to them), in the DFT code (52 atoms): 659 s on 16 vCPUs (Intel Xeon).", "HSE06+D3(BJ) single point of a cluster on its slab, with the search for lower states, in the DFT code, 2 runs (52 atoms): 390 to 423 s each on one H100.", "r²SCAN+rVV10 single points of a cluster lifted off its slab, with the search for lower states, in the DFT code, 2 runs (4 atoms): 422 to 552 s each on 8 vCPUs (AMD EPYC).", "PBEsol points that relax a cluster, with the search for lower states (first steps chosen on PET-MAD-S v1.6.0, corrected to them), in the DFT code (52 atoms): 789 s on 16 vCPUs (Intel Xeon).", "rev-vdW-DF2 points that relax a cluster, with the search for lower states (first steps chosen on PET-MAD-S v1.6.0, corrected to them), in the DFT code (52 atoms): 413 s on 16 vCPUs (AMD EPYC)."]}